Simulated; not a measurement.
{"property": "nucleation of a metal on a surface: a small cluster, flat against heaped", "metal": "Ir", "atoms": 2, "substrate": "Cu(100)", "series": ["Ir clusters on Cu(100), by the number of atoms", "Clusters of 2 atoms on Cu(100), by the metal", "Clusters of 2 Ir atoms, by the substrate"], "slab": "The slab was cut from the bulk crystal, and its lowest 32 atoms are held. Its cell has 80 atoms.", "method": "Plane-wave PAW DFT, with a dipole correction, a 3×3 k-mesh and 0.15 eV of Gaussian smearing, from which the energies are extrapolated to none. r²SCAN+rVV10 (cutoff 570 eV) chose the structures. RPBE (420 eV) and PBEsol (420 eV) relaxed those again wherever they give a value, with no wider search. Each of these has its own lattice constant. In the DFT code each final energy had a search for lower electronic states with collinear spins, which doesn't try every magnetic order. There is no spin–orbit, zero-point or thermal term, and no vibrations were calculated. The free atom is in each method's lowest state, which needn't be the real atom's.", "search": "The learned potentials PET-MAD-S v1.6.0 and PET-OMat-S v1.0.0 (with D3) relaxed 200 random, grown and altered starts, and any that split or came within 4.3 Å of its periodic image was dropped. r²SCAN+rVV10 at 450 eV on a 2×2 k-mesh shifted off Γ began to relax 4 of their low structures, and went on with 3, of which 2 had the full settings. A potential also chose some of the relaxations' steps, but every structure here ends on DFT's own forces (at most 0.06 eV/Å, or 0.08 in the other relaxed methods).", "definitions": "A cluster is heaped if an atom sits on top of others, or stands over 1.2 Å above one and clearly further from the slab, so an upright one counts. Any other is called flat, and can be tilted, puckered or even three-dimensional. Either may be a saddle. One under which a bond of the slab has parted counts apart, as reacted. Reactions, alloying and defects weren't searched for. But for their difference, the energies are of the lower of flat and heaped, and a positive binding is a gain.", "known_errors": "This method missed our own marks against measurements. In r²SCAN+rVV10, dimers' binding on metals had a median error of 47% (0.09 eV; always guessing the measured median gives 34%), too strong in 6 of 14, with the right sign in 10 of 11 changes over 0.1 eV. Lone atoms' binding, nearly all on metals, had a median error of 26% (0.53 eV; always guessing the measured median gives 15%), too strong in 21 of 26, with the right sign in 48 of 62 changes over 0.1 eV. Whether the flat cluster of six is the lower gave the observed wetting in 50 of 59 pairs, and wrongly said 'wets' in 9 and 'does not wet' in 0, while guessing that metals alone are wetted gets 50. No nitride, silica or passivated face was among these. A search of twice the effort from another seed, on 25 random pairs of this sort, ended over 0.1 eV lower for 8 of 129 structures and as much higher for 1 (by at most 1.2 eV, or 11% of that one's binding against free atoms). It found 6 forms that the first hadn't, and missed 3. With a denser mesh (and a metal one layer thicker) or a wider sheet, the binding per atom of 12 clusters of four against free atoms moved by at most 0.09 eV (2%). Heaped less flat moved by at most 0.11 eV (10% of its mean size), but for one case whose new search missed the lowest heap, by 2.0 eV.", "energies_eV": {"heaped less flat, for the whole cluster (positive if flat is lower)": {"r²SCAN+rVV10": 2.45, "RPBE": 1.89, "PBEsol": 2.61}, "binding per atom, against lone adatoms": {"r²SCAN+rVV10": 0.55, "RPBE": 0.44, "PBEsol": 0.52}, "binding of the last atom, against a lone adatom": {"r²SCAN+rVV10": 1.1, "RPBE": 0.88, "PBEsol": 1.05}, "energy per atom over the bulk metal": {"r²SCAN+rVV10": 2.0, "RPBE": 1.79, "PBEsol": 2.11}, "binding per atom, against free atoms": {"r²SCAN+rVV10": 5.57, "RPBE": 4.74, "PBEsol": 6.27}}, "agreement_on_the_sign": {"heaped less flat, for the whole cluster (positive if flat is lower)": "all 3 methods agree", "binding per atom, against lone adatoms": "all 3 methods agree"}, "structures_in_r²SCAN+rVV10": {"surface_cell_ang": [[10.07, 0.0], [0.0, 10.07]], "flat": {"shape": "a line", "raised_atoms": 0, "distances_between_neighbours_ang": [2.4], "each_atom's_nearest_in_the_slab_ang": ["Cu 2.46, Cu 2.46, Cu 2.47, Cu 2.47", "Cu 2.46, Cu 2.46, Cu 2.47, Cu 2.47"], "heights_over_the_clean_slab's_highest_atom_but_H_ang": [1.65, 1.65], "largest_move_of_a_slab_atom_but_H_ang": 0.17, "bader_charge_e": -0.71, "atoms'_Hirshfeld_moments_muB": [1.1, 1.1], "moment_of_the_cell_muB": 2.5, "work_function_eV": 4.74, "binding_within_the_cluster_lifted_off_and_frozen_eV": 3.78, "binding_of_that_frozen_cluster_to_the_slab_eV": 7.37, "distance_to_its_periodic_image_ang": 7.7, "atoms_from_its_middle_ang": ["Ir 0.00 1.20 0.00", "Ir 0.00 -1.20 0.00"], "nearest_slab_atoms_ang": ["Cu 1.31 2.55 -1.59", "Cu -1.31 2.56 -1.59", "Cu -1.30 -2.56 -1.59", "Cu 1.30 -2.56 -1.59", "Cu 1.43 0.00 -1.62", "Cu -1.43 0.00 -1.62", "Cu 0.00 1.25 -3.37", "Cu 0.00 -1.26 -3.37"]}, "heaped": {"shape": "a line", "raised_atoms": 1, "distances_between_neighbours_ang": [2.27], "each_atom's_nearest_in_the_slab_ang": ["Cu 2.40, Cu 2.40, Cu 2.40, Cu 2.40", "Cu 4.19"], "heights_over_the_clean_slab's_highest_atom_but_H_ang": [1.53, 3.8], "largest_move_of_a_slab_atom_but_H_ang": 0.14, "bader_charge_e": -0.45, "atoms'_Hirshfeld_moments_muB": [0.5, 1.9], "moment_of_the_cell_muB": 2.8, "work_function_eV": 4.68, "binding_within_the_cluster_lifted_off_and_frozen_eV": 4.01, "binding_of_that_frozen_cluster_to_the_slab_eV": 4.69, "distance_to_its_periodic_image_ang": 10.1, "atoms_from_its_middle_ang": ["Ir 0.00 0.00 -1.13", "Ir 0.00 0.00 1.13"], "nearest_slab_atoms_ang": ["Cu 1.34 -1.34 -2.61", "Cu 1.34 1.35 -2.61", "Cu -1.35 -1.34 -2.61", "Cu -1.35 1.35 -2.61", "Cu 0.00 0.00 -4.31"]}}, "lone_adatom": {"binding_against_the_free_atom_eV": {"r²SCAN+rVV10": 5.02, "RPBE": 4.3, "PBEsol": 5.74}, "in_r²SCAN+rVV10": {"each_atom's_nearest_in_the_slab_ang": ["Cu 2.39, Cu 2.39, Cu 2.39, Cu 2.39"], "heights_over_the_clean_slab's_highest_atom_but_H_ang": [1.55], "largest_move_of_a_slab_atom_but_H_ang": 0.12, "bader_charge_e": -0.51, "atoms'_Hirshfeld_moments_muB": [0.6], "moment_of_the_cell_muB": 0.6, "work_function_eV": 4.59}}, "free_atom's_unpaired_electrons": {"r²SCAN+rVV10": 3.0, "RPBE": 3.0, "PBEsol": 3.0}, "bulk_metal_cohesive_energy_eV": {"r²SCAN+rVV10": 7.58, "RPBE": 6.53, "PBEsol": 8.38}, "clean_slab_in_r²SCAN+rVV10": {"work_function_eV": 4.6}, "run_times": ["search for a cluster's structures on the learned potential PET-MAD-S v1.6.0, 2 runs (81 to 82 atoms): 131 to 453 s each on 8 vCPUs (AMD EPYC, Intel Xeon).", "search for a cluster's structures on the learned potential PET-OMat-S v1.0.0, 2 runs (81 to 82 atoms): 118 to 295 s each on 8 vCPUs (AMD EPYC).", "r²SCAN+rVV10 points of a first look at a cluster (first steps chosen on PET-MAD-S v1.6.0, corrected to them), in the DFT code, 4 runs (81 to 82 atoms): 284 to 458 s each on 8 vCPUs (AMD EPYC, Intel Xeon).", "r²SCAN+rVV10 points of a first look at a cluster (first steps chosen on PET-OMat-S v1.0.0, corrected to them), in the DFT code, 2 runs (81 to 82 atoms): 265 to 473 s each on 8 vCPUs (AMD EPYC, Intel Xeon).", "r²SCAN+rVV10 points that relax a cluster (first steps chosen on PET-OMat-S v1.0.0, corrected to them), in the DFT code (82 atoms): 1,550 s on 8 vCPUs (Intel Xeon).", "r²SCAN+rVV10 points that relax a cluster, with the search for lower states (first steps chosen on PET-OMat-S v1.0.0, corrected to them), in the DFT code (82 atoms): 3,406 s on 16 vCPUs (Intel Xeon).", "r²SCAN+rVV10 points that relax a cluster, with the search for lower states (first steps chosen on PET-MAD-S v1.6.0, corrected to them), in the DFT code, 2 runs (81 to 82 atoms): 1,823 to 4,231 s each on 16 vCPUs (Intel Xeon).", "RPBE points that relax a cluster, with the search for lower states (first steps chosen on PET-OMat-S v1.0.0, corrected to them), in the DFT code (82 atoms): 590 s on 16 vCPUs (AMD EPYC).", "PBEsol points that relax a cluster, with the search for lower states (first steps chosen on PET-OMat-S v1.0.0, corrected to them), in the DFT code (82 atoms): 606 s on 16 vCPUs (AMD EPYC).", "r²SCAN+rVV10 single points of a cluster lifted off its slab, with the search for lower states, in the DFT code, 2 runs (2 atoms): 100 to 427 s each on 8 vCPUs (AMD EPYC).", "RPBE points that relax a cluster, with the search for lower states (first steps chosen on PET-MAD-S v1.6.0, corrected to them), in the DFT code, 2 runs (81 to 82 atoms): 379 to 1,052 s each on 16 vCPUs (AMD EPYC, Intel Xeon).", "PBEsol points that relax a cluster, with the search for lower states (first steps chosen on PET-MAD-S v1.6.0, corrected to them), in the DFT code, 2 runs (81 to 82 atoms): 559 to 580 s each on 16 vCPUs (AMD EPYC).", "r²SCAN+rVV10 relaxation of a bulk metal in the DFT code, 2 runs (1 atoms): 8 to 12 s each on 8 vCPUs (AMD EPYC).", "r²SCAN+rVV10 relaxation of a clean slab (80 atoms): 418 s on 16 vCPUs (AMD EPYC).", "test of whether clusters break a slab's bonds, on the learned potential PET-MAD-S v1.6.0 (84 atoms): 208 s on 4 vCPUs (AMD EPYC).", "test of whether clusters break a slab's bonds, on the learned potential PET-OMat-S v1.0.0 (84 atoms): 128 s on 4 vCPUs (AMD EPYC).", "RPBE relaxation of a bulk metal in the DFT code, 2 runs (1 atoms): 6 to 9 s each on 8 vCPUs (AMD EPYC).", "RPBE relaxation of a clean slab, 2 runs (80 atoms): 22 to 231 s each on 16 vCPUs (AMD EPYC).", "PBEsol relaxation of a bulk metal in the DFT code, 2 runs (1 atoms): 7 to 8 s each on 8 vCPUs (AMD EPYC).", "PBEsol relaxation of a clean slab, 2 runs (80 atoms): 21 to 212 s each on 16 vCPUs (AMD EPYC).", "r²SCAN+rVV10 single point of a clean slab, with the search for lower states, in the DFT code (80 atoms): 932 s on 16 vCPUs (AMD EPYC).", "r²SCAN+rVV10 states of a free atom in the DFT code (1 atoms): 242 s on 8 vCPUs (AMD EPYC).", "RPBE single point of a clean slab, with the search for lower states, in the DFT code (80 atoms): 235 s on 16 vCPUs (AMD EPYC).", "RPBE states of a free atom in the DFT code (1 atoms): 49 s on 8 vCPUs (AMD EPYC).", "PBEsol single point of a clean slab, with the search for lower states, in the DFT code (80 atoms): 212 s on 16 vCPUs (AMD EPYC).", "PBEsol states of a free atom in the DFT code (1 atoms): 30 s on 8 vCPUs (AMD EPYC)."]}